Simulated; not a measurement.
{"property": "how strain changes a point defect's energies", "host": "wurtzite AlN", "formula": "AlN", "defect": "Ge on a site of Al paired with S on a site of N", "symbol": "Ge_Al–S_N", "method": "Plane-wave PAW DFT, in a supercell of 300 sites with one k-point at Γ, Gaussian smearing of 0.01 eV and no symmetry, at 0 K and without vibrations, dispersion or spin–orbit coupling. Each charge starts from its own lowest site, structure and spin, which a search of many sites, rebonded shapes and random moves had found in r²SCAN and HSE06, without strain and with an older build. HSE06 relaxed the atoms to 0.005 eV/Å without strain, and to 0.01 at each strain of the series. DD-r²SCAN and r²SCAN each moved the atoms again, without strain. Each method has its own lattice and elastic constants, and its cutoff's middle is 510 eV in HSE06, 570 eV in DD-r²SCAN and 570 eV in r²SCAN. DD-r²SCAN is a dielectric-dependent global hybrid on r²SCAN, whose 23.6% of exact exchange is the inverse of r²SCAN's optical permittivity. G₀W₀ gives only the slope of the host's gap, on r²SCAN's orbitals and lattice and among 6×6×2 k-points, and warned that its gap or screening isn't converged. Each relaxed cell was searched for lower electronic states, with an open shell's net spin held. A strained one starts from the unstrained structure and magnetic order, so another form may come lower under strain. Dipoles come from the stress less the perfect supercell's, averaged over the defect's own symmetry. Charged formation energies have Kumagai and Oba's correction, with r²SCAN's static permittivity and its slope in the strain. Their dipoles take the band edge's own slope, in place of the program's estimated offset.", "known_error": "Against measurements, and as a share of their mean size, HSE06 missed the volumes of 12 dopants in Si, Ge, GaAs and diamond by 20% on average, the pressure shifts of 16 levels in Si, Ge, GaAs and InP by 19%, and the traceless dipoles of 6 defects in Si and diamond by 26%, with every clear sign right. Most of those levels' shifts are largely the band's own. No other host was checked, and so no oxide or nitride.", "definitions": "Strain and stress are positive in tension. The conventional cell's a lies along x and its b in the plane of x and y, and tensors are listed as xx, yy, zz, yz, xz and xy. The elastic dipole is minus the formation energy's slope in the strain, with the atoms' chemical potentials fixed. The relaxation volume is that energy's slope in the pressure, where 1 Å³ is 6.24 meV/GPa. It's the crystal's change of volume at a fixed number of sites. An atom's listed neighbours are only its nearest, and may leave out bonds that are over about a tenth longer. A charged defect's values depend on where its electrons go, and have the Fermi level tied to the valence band's top unless they name the conduction band. Where a strain splits either edge, dipoles and slopes take its mean, while the series takes the highest valence state and the lowest conduction one. Under biaxial strain the crystal is a film on the named plane with a free face, and under uniaxial stress a bar along the named direction with free sides, both by linear elasticity. Slopes are for the printed orientation under each equivalent plane or direction. The series takes at each sign the one that lowers the energy most, as if the defect could turn. Each charge is oriented and turned by itself, so the difference of two charges' printed slopes needn't be a level's. The values hold only for the printed form and its copies under the host's symmetry. Any form on an unlike site or along an unlike bond (basal instead of along c, or the reverse) wasn't strained, though it can lie close in energy and have slopes of the other sign.", "notes": ["At the charge +2: In the search this pair lay above its separated parts at every Fermi level, so it isn't bound, and would last only while they can't move.", "By the search it can also take the charge -2, at which it wasn't strained."], "host_crystal": {"space_group": "P6_3mc", "a_b_c_Å": {"HSE06": [3.105, 3.105, 4.968], "DD-r²SCAN": [3.094, 3.094, 4.951], "r²SCAN": [3.107, 3.107, 4.979]}, "volume_per_atom_Å3": {"HSE06": 10.37, "DD-r²SCAN": 10.26, "r²SCAN": 10.41}, "bulk_modulus_GPa": {"HSE06": 212, "DD-r²SCAN": 220, "r²SCAN": 210}, "elastic_constants_in_HSE06_GPa": {"C11": 406, "C12": 140, "C13": 110, "C33": 381, "C44": 123, "C66": 133}, "band_gap_eV": {"HSE06": 5.62, "DD-r²SCAN": 6.79, "r²SCAN": 4.91}, "gap_under_pressure_meV_per_GPa": {"HSE06": 43.7, "DD-r²SCAN": 43.8, "r²SCAN": 42.1, "G₀W₀": 47.5}, "dipole_to_add_per_unit_charge_for_the_conduction_band_in_HSE06_eV": [12.2, 12.2, 4.4, 0.0, 0.0, 0.0]}, "states": [{"charge": 2, "net_spin_μB": 0, "structure_in_HSE06": {"point_group_within_0.1_Å": "m", "in_words": "One S has 1 Ge at 2.19 Å and 3 Al at 2.23 to 2.30 Å, and lies on a site of N, which in the perfect crystal has 4 neighbours at a mean 1.89 Å. One Ge has 3 N at 1.83 to 1.84 Å and 1 S at 2.19 Å, and lies 0.26 Å from a site of Al, which in the perfect crystal has 4 neighbours at a mean 1.89 Å. The host's other largest moves are Al by 0.49 Å, Al by 0.33 Å and Al by 0.33 Å.", "nearest_atoms_Å": ["S 0.00 -1.03 -0.38", "Ge 0.00 1.03 0.38", "N 1.56 1.72 -0.30", "N -1.56 1.72 -0.30", "N 0.00 0.82 2.21", "Al 1.82 -2.06 0.40", "Al -1.82 -2.06 0.40", "Al 0.00 -1.01 -2.68"]}, "Bader_charges_and_volumes_in_HSE06": "S -1.46 e and 21.6 Å³; Ge +2.02 e and 8.6 Å³; the perfect host's Al +2.48 e and 3.7 Å³; the perfect host's N -2.48 e and 17.0 Å³", "elastic_dipole_eV": {"HSE06": [10.9, 11.1, 28.0, 0.0, 0.0, 0.0], "DD-r²SCAN": [11.2, 11.5, 28.6, 0.0, 0.0, 0.0], "r²SCAN": [11.2, 11.5, 28.6, 0.0, 0.0, 0.0]}, "relaxation_volume_Å3": {"HSE06": 13.2, "DD-r²SCAN": 13.0, "r²SCAN": 13.6}, "relaxation_volume_with_the_Fermi_level_at_the_conduction_band_Å3": {"HSE06": 27.2, "DD-r²SCAN": 27.0, "r²SCAN": 27.1}, "slopes_of_the_formation_energy": {"meV_per_%_of_biaxial_strain": {"(0 0 1)": {"HSE06": -58, "DD-r²SCAN": -65, "r²SCAN": -70}}, "meV_per_%_of_strain_under_uniaxial_stress": {"[1 0 0]": {"HSE06": -19, "DD-r²SCAN": -21, "r²SCAN": -23}, "[1 1 0], [0 1 0]": {"HSE06": -21, "DD-r²SCAN": -24, "r²SCAN": -26}}}}, {"charge": 0, "net_spin_μB": 0, "structure_in_HSE06": {"point_group_within_0.1_Å": "m", "in_words": "One Ge has 3 N at 1.98 Å and 2 Al at 2.47 Å, and lies 0.80 Å from a site of Al, which in the perfect crystal has 4 neighbours at a mean 1.89 Å. One S has 3 Al at 2.21 to 2.25 Å and 1 Ge at 2.50 Å, and lies 0.19 Å from a site of N, which in the perfect crystal has 4 neighbours at a mean 1.89 Å. The host's other largest moves are Al by 0.32 Å.", "nearest_atoms_Å": ["S 1.02 0.59 -0.41", "Ge -1.02 -0.59 0.41", "N -0.30 -2.16 -0.56", "N -2.02 0.82 -0.56", "N -0.34 -0.20 2.22", "Al 2.93 -0.34 0.24", "Al 1.17 2.70 0.24", "Al 1.17 0.67 -2.65", "Al -1.95 -2.87 0.17", "Al -3.46 -0.26 0.17"]}, "Bader_charges_and_volumes_in_HSE06": "Ge +0.93 e and 12.1 Å³; S -1.59 e and 22.8 Å³", "elastic_dipole_eV": {"HSE06": [21.1, 21.5, 26.4, 0.3, 0.5, -0.3], "DD-r²SCAN": [21.8, 21.7, 27.0, 0.1, 0.1, 0.1], "r²SCAN": [20.9, 21.8, 26.9, 0.4, 0.8, -0.8]}, "relaxation_volume_Å3": {"HSE06": 17.5, "DD-r²SCAN": 17.3, "r²SCAN": 17.9}, "slopes_of_the_formation_energy": {"meV_per_%_of_biaxial_strain": {"(0 0 1)": {"HSE06": -274, "DD-r²SCAN": -283, "r²SCAN": -279}}, "meV_per_%_of_strain_under_uniaxial_stress": {"[1 0 0], [1 1 0]": {"HSE06": -95, "DD-r²SCAN": -101, "r²SCAN": -94}, "[0 1 0]": {"HSE06": -102, "DD-r²SCAN": -100, "r²SCAN": -111}}}}, {"charge": -1, "net_spin_μB": 1, "structure_in_HSE06": {"point_group_within_0.04_Å": "m", "in_words": "One Ge has 2 N at 2.00 Å and 2 Al at 2.58 Å, and lies 0.66 Å from a site of Al, which in the perfect crystal has 4 neighbours at a mean 1.89 Å. One S has 3 Al at 2.18 to 2.20 Å and 1 Ge at 2.52 Å, and lies on a site of N, which in the perfect crystal has 4 neighbours at a mean 1.89 Å. The host's other largest moves are N by 0.83 Å and Al by 0.37 Å. The largest moments, in μB, are 0.36 on Ge and 0.12 on S.", "nearest_atoms_Å": ["Ge 1.02 -0.59 0.44", "S -1.02 0.59 -0.44", "N 0.48 -2.24 -0.55", "N 2.18 0.70 -0.54", "Al -2.82 -0.39 0.30", "Al -1.07 2.64 0.30", "Al -1.07 0.62 -2.65", "Al 2.07 -2.94 0.23", "N 0.45 -0.25 2.93", "Al 3.58 -0.32 0.23"]}, "Bader_charges_and_volumes_in_HSE06": "Ge +0.50 e and 15.4 Å³; S -1.64 e and 22.8 Å³", "elastic_dipole_eV": {"HSE06": [30.8, 28.9, 27.6, 0.6, -1.1, -1.7], "DD-r²SCAN": [32.1, 29.7, 28.8, 0.7, -1.2, -2.0], "r²SCAN": [30.8, 28.8, 27.3, 0.7, -1.3, -1.7]}, "relaxation_volume_Å3": {"HSE06": 22.0, "DD-r²SCAN": 21.9, "r²SCAN": 22.1}, "relaxation_volume_with_the_Fermi_level_at_the_conduction_band_Å3": {"HSE06": 15.0, "DD-r²SCAN": 14.9, "r²SCAN": 15.3}, "slopes_of_the_formation_energy": {"meV_per_%_of_biaxial_strain": {"(0 0 1)": {"HSE06": -438, "DD-r²SCAN": -455, "r²SCAN": -445}}, "meV_per_%_of_strain_under_uniaxial_stress": {"[1 0 0], [0 1 0]": {"HSE06": -168, "DD-r²SCAN": -177, "r²SCAN": -171}, "[1 1 0]": {"HSE06": -131, "DD-r²SCAN": -132, "r²SCAN": -134}}}}], "levels": [{"transition": "(+2/0)", "above_the_valence_band_eV": {"HSE06": 3.87, "DD-r²SCAN": 4.46, "r²SCAN": 3.25}, "growth_of_its_distance_from_the_valence_band_meV_per_GPa": {"HSE06": 14, "DD-r²SCAN": 13, "r²SCAN": 13}, "growth_of_its_distance_from_the_conduction_band_meV_per_GPa": {"HSE06": 30, "DD-r²SCAN": 30, "r²SCAN": 29}}, {"transition": "(0/-1)", "above_the_valence_band_eV": {"HSE06": 5.24, "DD-r²SCAN": 5.82, "r²SCAN": 4.62}, "growth_of_its_distance_from_the_valence_band_meV_per_GPa": {"HSE06": 28, "DD-r²SCAN": 29, "r²SCAN": 26}, "growth_of_its_distance_from_the_conduction_band_meV_per_GPa": {"HSE06": 16, "DD-r²SCAN": 15, "r²SCAN": 16}}], "agreement_of_the_methods": "Each of the defect's volumes and slopes has 3 methods. Of the 18 that aren't close to zero, they agree on every sign, and their range is a median 5% of the largest size. They agree on the order of the charges' volumes.", "series_in_HSE06": {"hydrostatic_pressure": {"volume_change_%": [-1.5, 0.0, 1.5], "pressure_GPa": [3.27, 0.0, -3.08], "band_gap_eV": [5.761, 5.623, 5.485], "charge_+2": {"change_in_formation_energy_meV": [264, 0, -257], "the_same_at_the_conduction_band_meV": [541, 0, -532], "mean_distance_from_S_to_its_1_nearest_Ge_Å": [2.179, 2.188, 2.197], "mean_distance_from_Ge_to_its_3_nearest_N_Å": [1.831, 1.838, 1.844]}, "charge_0": {"change_in_formation_energy_meV": [351, 0, -345], "mean_distance_from_Ge_to_its_3_nearest_N_Å": [1.964, 1.977, 1.99], "mean_distance_from_S_to_its_3_nearest_Al_Å": [2.217, 2.227, 2.237]}, "charge_-1": {"change_in_formation_energy_meV": [437, 0, -432], "mean_distance_from_Ge_to_its_2_nearest_N_Å": [1.985, 1.995, 2.005], "mean_distance_from_S_to_its_3_nearest_Al_Å": [2.179, 2.187, 2.195]}, "(+2/0)_above_the_valence_band_eV": [3.914, 3.87, 3.826], "(0/-1)_above_the_valence_band_eV": [5.331, 5.245, 5.157]}, "biaxial_strain_on_(0 0 1)": {"strain_%": [-2.0, -1.0, 0.0, 1.0, 2.0], "stress_GPa": [-10.51, -5.05, 0.0, 4.65, 8.92], "volume_change_per_unit_strain": 1.42, "band_gap_eV": [6.014, 5.84, 5.623, 5.405, 5.189], "rise_of_the_valence_top_beyond_its_mean_slope_meV": [28, -2, 0, -4, -15], "charge_+2": {"change_in_formation_energy_meV": [174, 54, 0, -66, -145], "the_same_at_the_conduction_band_meV": [957, 489, 0, -501, -1012], "mean_distance_from_S_to_its_1_nearest_Ge_Å": [2.168, 2.178, 2.188, 2.198, 2.209], "mean_distance_from_Ge_to_its_3_nearest_N_Å": [1.827, 1.832, 1.838, 1.843, 1.849]}, "charge_0": {"change_in_formation_energy_meV": [534, 270, 0, -277, -560], "mean_distance_from_Ge_to_its_3_nearest_N_Å": [1.967, 1.971, 1.977, 1.984, 1.99], "mean_distance_from_S_to_its_3_nearest_Al_Å": [2.209, 2.218, 2.227, 2.236, 2.245]}, "charge_-1": {"change_in_formation_energy_meV": [806, 430, 0, -442, -896], "mean_distance_from_Ge_to_its_2_nearest_N_Å": [1.973, 1.984, 1.995, 2.008, 2.025], "mean_distance_from_S_to_its_3_nearest_Al_Å": [2.169, 2.178, 2.187, 2.196, 2.206]}, "(+2/0)_above_the_valence_band_eV": [4.05, 3.978, 3.87, 3.765, 3.662], "(0/-1)_above_the_valence_band_eV": [5.517, 5.404, 5.245, 5.079, 4.909]}, "uniaxial_stress_along_[1 0 0]_unless_another_is_named": {"strain_%": [-1.0, 0.0, 1.0], "stress_GPa": [-3.53, 0.0, 3.35], "volume_change_per_unit_strain": 0.51, "band_gap_eV": [5.698, 5.623, 5.544], "charge_+2": {"direction": ["[1 0 0]", null, "[1 1 0]"], "change_in_formation_energy_meV": [18, 0, -24], "the_same_at_the_conduction_band_meV": [169, 0, -181], "mean_distance_from_S_to_its_1_nearest_Ge_Å": [2.187, 2.188, 2.193], "mean_distance_from_Ge_to_its_3_nearest_N_Å": [1.835, 1.838, 1.839]}, "charge_0": {"direction": ["[1 0 0]", null, "[0 1 0]"], "change_in_formation_energy_meV": [93, 0, -107], "mean_distance_from_Ge_to_its_3_nearest_N_Å": [1.983, 1.977, 1.999], "mean_distance_from_S_to_its_3_nearest_Al_Å": [2.227, 2.227, 2.236]}, "charge_-1": {"direction": ["[1 1 0]", null, "[1 0 0]"], "change_in_formation_energy_meV": [124, 0, -177], "mean_distance_from_Ge_to_its_2_nearest_N_Å": [1.981, 1.995, 1.995], "mean_distance_from_S_to_its_3_nearest_Al_Å": [2.184, 2.187, 2.191]}, "(+2/0)_above_the_valence_band_eV": [3.908, 3.87, 3.828], "(0/-1)_above_the_valence_band_eV": [5.276, 5.245, 5.175]}}, "run_times": ["HSE06 relaxation and search for lower states of the perfect supercell, in the DFT code (300 atoms): 30 s on one H100.", "HSE06 relaxation and search for lower states, in the DFT code, 3 runs (300 atoms): 32 to 45 s each on one H100.", "HSE06 relaxations and searches for lower states under strain of the perfect supercell, in the DFT code, 5 runs (300 atoms): 50 to 97 s each on one H200.", "HSE06 relaxations and searches for lower states under strain, in the DFT code, 3 runs (300 atoms): 214 to 239 s each on one H100.", "DD-r²SCAN relaxation and search for lower states of the perfect supercell, in the DFT code (300 atoms): 43 s on one H200.", "DD-r²SCAN relaxation and search for lower states, in the DFT code, 3 runs (300 atoms): 44 to 64 s each on one H100.", "r²SCAN relaxation and search for lower states of the perfect supercell, in the DFT code (300 atoms): 66 s on 16 vCPUs (AMD EPYC).", "r²SCAN relaxation and search for lower states, in the DFT code, 3 runs (300 atoms): 163 to 202 s each on 16 vCPUs (Intel Xeon 6975P-C)."]}